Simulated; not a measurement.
{"formula": "LaCoSb", "space_group": "Cmcm", "property": "Bader charges", "method": {"name": "r²SCAN, with Bader's analysis of the density", "program": "our DFT code", "known_error": "In our tests on over 100 crystals, our DFT code's and VASP's mean charges of an element differed by 0.01 e in the median, and by about 0.3 e at most, in perchlorates, where our DFT code's match a calculation with all the electrons."}, "notes": ["A Bader charge is not an oxidation state: in a salt it's usually smaller, and in an alloy it also counts how the atoms share the space.", "Our own script averages the atoms' charges, and gives any maximum of the density on a bond between two like atoms of a non-metal or metalloid to those atoms.", "Electrons between the atoms, as in an electride, count as an atom's unless the density has a maximum there.", "The values leave out spin–orbit coupling.", "The remaining notes are on the crystal's structure and ground state.", "r²SCAN can give a metal moments that are too large, or that the real one lacks, and can choose the wrong order."], "caution": "The crystal's structure or ground state is in some doubt; see the notes after the results.", "values": {"mean_charges_e": {"La": 1.46, "Co": -0.37, "Sb": -1.09}, "mean_basin_volumes_Å3": {"La": 23.5, "Co": 18.9, "Sb": 31.2}}, "structure": {"cell": {"a": 4.495, "b": 7.566, "c": 8.665}, "sites": [["La", "4a", 0, 0, 0], ["Co", "4c", 0, 0.3165, 0.25], ["Sb", "4c", 0, 0.6598, 0.25]], "relaxed_in": "r²SCAN", "starting_structure": "a guess, made by putting other elements into a known structure and scaling its cell"}, "ground_state": {"method": "r²SCAN", "program": "our DFT code", "energy_above_hull_meV_per_atom": 362, "magnetic_order": "antiferromagnetic", "kind_of_order_is_decided_in_this_method": false}, "notes_on_the_results": {"notes": ["The remaining notes are on the crystal's structure and ground state.", "The crystal's relaxation began in space group Pnma with 12 atoms in the primitive cell, and ended within 0.03 Å of the higher symmetry of space group Cmcm.", "Started from a learned potential's guess instead, DFT relaxes the crystal into another form, with space group Pnma and 22.77 Å³ per atom, which is 11 meV per atom lower, and which the energy above the hull doesn't count."]}, "run_times": {"this_property": ["Our DFT code, r²SCAN single point with Bader charges (12 atoms, 320 k-points, spin-polarised): 1.9 min on 16 vCPUs (AMD EPYC)."]}}